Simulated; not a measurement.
{"formula": "Ba2AgGe2Si", "space_group": "Fmmm", "property": "Bader charges", "method": {"name": "r²SCAN, with Bader's analysis of the density", "program": "our DFT code", "known_error": "In our tests on over 100 crystals, our DFT code's and VASP's mean charges of an element differed by 0.01 e in the median, and by about 0.3 e at most, in perchlorates, where our DFT code's match a calculation with all the electrons."}, "notes": ["A Bader charge is not an oxidation state: in a salt it's usually smaller, and in an alloy it also counts how the atoms share the space.", "Our own script averages the atoms' charges, and gives any maximum of the density on a bond between two like atoms of a non-metal or metalloid to those atoms.", "Electrons between the atoms, as in an electride, count as an atom's unless the density has a maximum there."], "structure": {"cell": {"a": 8.792, "b": 9.928, "c": 15.184}, "sites": [["Ba", "8f", 0.25, 0.25, 0.25], ["Ba", "8h", 0, 0.2483, 0], ["Ag", "8i", 0, 0, 0.3284], ["Ge", "16n", 0.2574, 0, 0.4175], ["Si", "8i", 0, 0, 0.1608]], "relaxed_in": "r²SCAN", "starting_structure": "a guess, made by putting other elements into a known structure and scaling its cell"}, "values": {"mean_charges_e": {"Ba": 1.26, "Ag": -0.47, "Ge": -0.76, "Si": -0.54}, "mean_basin_volumes_Å3": {"Ba": 28.3, "Ag": 26.4, "Ge": 28.1, "Si": 26.4}}, "ground_state": {"method": "r²SCAN", "program": "our DFT code", "energy_above_hull_meV_per_atom": 5, "magnetic_order": "none"}, "run_times": {"this_property": ["Our DFT code, r²SCAN single point with Bader charges (12 atoms, 288 k-points): 16 s on 16 vCPUs (AMD EPYC)."]}}